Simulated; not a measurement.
{"material": "amorphous Al₇₂Si₂₃Y₅ oxide", "family": "silicate, aluminate and oxynitride glasses", "design": {"Al": 72, "Mg": 0, "Sr": 0, "La": 0, "Y": 5, "Sc": 0, "Ta": 0, "Ti": 0, "nitrogen": 0}, "nominal_atomic_percent": {"Al": 27.53, "Si": 8.79, "Y": 1.91, "O": 61.76}, "method": "One small cell of this glass, which a learned potential quenched from the melt. r²SCAN in the DFT code relaxed the atoms without spin, in a cell whose volume the potential had set, and HSE06 was run on the result. A gap lies between a cell's highest filled and lowest empty levels at Γ, so tail and defect states count. The formation energy is from the elements' crystals and O₂ and N₂ molecules, with no correction. The quench is many orders of magnitude faster than any real melt's, and the glass has no hydrogen or pores, so a deposited film may be denser or lighter. This composition may crystallise or unmix when it is really melted.", "check_against_measurements": "None of these values has been checked against measurements.", "atoms_in_the_cell": {"Al": 22, "O": 50, "Si": 7, "Y": 2}, "shows_crystalline_order": false, "formation_energy_ev_per_atom": -3.123, "r2scan_gap_ev": 4.24, "hse06_gap_ev": 5.355, "relaxation": {"converged": true, "steps": 6, "energy_change_ev": -0.073, "largest_force_left_ev_per_angstrom": 0.043}, "structure_from_the_learned_potential": {"cubic_cell_side_angstrom": 9.995, "positions_angstrom": {"Al": [[9.03, 6.664, 6.128], [1.502, 0.952, 5.374], [6.522, 1.998, 5.223], [2.692, 4.431, 1.881], [2.181, 3.008, 3.899], [1.867, 7.581, 3.02], [0.054, 5.546, 3.512], [8.774, 7.074, 8.75], [2.635, 0.194, 2.57], [5.504, 4.181, 0.146], [7.468, 4.462, 4.145], [4.892, 2.551, 7.842], [8.446, 4.766, 0.967], [5.163, 1.013, 0.489], [6.727, 4.868, 7.106], [0.576, 2.873, 9.745], [6.385, 0.019, 7.785], [3.451, 0.034, 7.829], [5.164, 2.048, 2.783], [9.096, 7.849, 1.421], [4.239, 9.472, 5.223], [1.739, 7.62, 8.004]], "O": [[6.53, 0.483, 9.468], [7.153, 7.651, 9.219], [0.091, 7.298, 7.483], [7.297, 7.55, 1.826], [2.774, 6.41, 1.973], [3.786, 5.974, 4.741], [3.981, 4.925, 0.543], [1.85, 5.156, 6.534], [3.523, 3.273, 7.157], [5.622, 6.085, 6.546], [4.892, 7.372, 0.575], [2.521, 6.833, 9.324], [1.595, 2.751, 5.572], [5.611, 2.695, 0.957], [1.35, 6.72, 4.541], [6.347, 5.82, 4.0], [6.311, 0.629, 2.041], [1.672, 3.626, 0.779], [2.927, 0.371, 6.17], [0.952, 3.145, 8.073], [3.913, 0.942, 1.744], [6.7, 5.353, 0.633], [2.917, 8.893, 3.749], [5.862, 3.938, 8.431], [2.011, 9.336, 8.675], [8.128, 5.876, 7.487], [8.629, 4.662, 2.691], [1.419, 4.424, 3.271], [6.041, 1.602, 6.935], [0.169, 0.132, 5.962], [0.418, 1.089, 0.013], [6.546, 2.905, 3.622], [4.14, 1.281, 8.916], [8.841, 9.512, 2.122], [1.745, 1.299, 3.627], [9.131, 6.215, 0.273], [2.748, 7.598, 6.593], [5.077, 0.931, 4.433], [1.771, 9.178, 1.402], [7.759, 0.662, 4.998], [7.104, 3.696, 5.837], [8.498, 8.147, 5.247], [8.859, 3.215, 0.245], [0.205, 7.078, 2.534], [5.35, 8.129, 4.723], [9.014, 5.401, 4.941], [4.898, 9.258, 7.17], [7.998, 9.534, 7.394], [3.677, 3.293, 3.001], [9.774, 8.533, 9.812]], "Si": [[6.492, 7.026, 0.529], [3.519, 6.511, 0.507], [1.012, 9.585, 0.007], [1.982, 3.597, 6.959], [2.489, 6.342, 5.625], [8.654, 9.638, 5.944], [5.329, 6.493, 5.028]], "Y": [[7.026, 9.12, 3.442], [8.134, 1.103, 0.849]]}}, "structure_relaxed_by_dft": {"cubic_cell_side_angstrom": 9.995, "positions_angstrom": {"Al": [[9.047, 6.646, 6.14], [1.488, 0.952, 5.36], [6.541, 1.998, 5.23], [2.705, 4.427, 1.896], [2.162, 3.009, 3.881], [1.855, 7.578, 3.035], [0.032, 5.545, 3.521], [8.776, 7.061, 8.754], [2.625, 0.191, 2.564], [5.511, 4.18, 0.136], [7.446, 4.462, 4.135], [4.889, 2.558, 7.805], [8.466, 4.767, 0.951], [5.141, 1.027, 0.479], [6.738, 4.869, 7.109], [0.604, 2.875, 9.747], [6.382, 0.011, 7.786], [3.435, 0.061, 7.822], [5.164, 2.041, 2.808], [9.099, 7.861, 1.424], [4.257, 9.475, 5.258], [1.748, 7.608, 8.022]], "O": [[6.49, 0.46, 9.473], [7.146, 7.638, 9.208], [0.1, 7.3, 7.502], [7.31, 7.545, 1.823], [2.78, 6.411, 1.985], [3.782, 5.971, 4.767], [3.988, 4.928, 0.546], [1.844, 5.166, 6.556], [3.562, 3.296, 7.057], [5.661, 6.095, 6.535], [4.903, 7.378, 0.583], [2.526, 6.825, 9.347], [1.578, 2.757, 5.554], [5.614, 2.7, 0.964], [1.335, 6.726, 4.563], [6.321, 5.808, 3.972], [6.301, 0.627, 2.035], [1.703, 3.595, 0.8], [2.925, 0.396, 6.161], [1.027, 3.117, 8.08], [3.901, 0.949, 1.74], [6.715, 5.351, 0.609], [2.889, 8.895, 3.745], [5.853, 3.93, 8.424], [2.007, 9.332, 8.677], [8.153, 5.857, 7.505], [8.622, 4.662, 2.679], [1.408, 4.432, 3.264], [6.037, 1.589, 6.926], [0.17, 0.119, 5.959], [0.432, 1.095, 0.025], [6.56, 2.887, 3.621], [4.11, 1.32, 8.899], [8.832, 9.524, 2.118], [1.732, 1.3, 3.611], [9.154, 6.223, 0.286], [2.746, 7.603, 6.606], [5.081, 0.919, 4.432], [1.764, 9.174, 1.397], [7.751, 0.635, 4.993], [7.093, 3.703, 5.826], [8.496, 8.133, 5.281], [8.883, 3.229, 0.222], [0.199, 7.081, 2.546], [5.336, 8.126, 4.728], [9.0, 5.393, 4.944], [4.879, 9.269, 7.177], [8.006, 9.565, 7.407], [3.675, 3.289, 3.017], [9.764, 8.543, 9.818]], "Si": [[6.502, 7.026, 0.531], [3.529, 6.512, 0.525], [0.998, 9.589, 0.009], [2.004, 3.597, 6.935], [2.486, 6.345, 5.638], [8.651, 9.63, 5.947], [5.328, 6.489, 5.022]], "Y": [[7.007, 9.128, 3.423], [8.112, 1.118, 0.847]]}}, "run_times": ["a learned potential's quench at 7 K/ps in LAMMPS, 4 melts to a run, 4 runs (400 to 403 atoms): 2,579 to 3,887 s each on 4 vCPUs (AMD EPYC).", "a learned potential's quench of 6 small cells in LAMMPS (81 atoms): 257 s on 4 vCPUs (AMD EPYC).", "r²SCAN relaxation, 6 runs (81 atoms): 14 to 72 s each on 16 vCPUs (Intel Xeon).", "r²SCAN single point, 6 runs (81 atoms): 7 to 16 s each on 16 vCPUs (Intel Xeon).", "HSE06 single point, 6 runs (81 atoms): 18 to 46 s each on 16 vCPUs (Intel Xeon)."]}